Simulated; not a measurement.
{"formula": "Ca2Ni6GeC", "space_group": "R-3m", "property": "plasma frequency and Fermi velocity", "method": {"name": "r²SCAN", "program": "The DFT code and BoltzTraP2 26.3.1", "known_error": "In our tests on 28 metals, its plasma frequencies missed the measured ones by 13% in the median and were mostly too high, most of all in the magnets Fe and FeSn, at 1.7 and 2.6 times the measured."}, "notes": ["BoltzTraP2 interpolated the bands from 1169 irreducible k-points. The sums over the Fermi surface are at 300 K, without spin–orbit coupling. The plasma frequency is Drude's, unscreened. All electrons are taken to have one mean free path λ, which isn't calculated. Correlations that make electrons heavier are left out."], "structure": {"cell": {"a": 5.292, "c": 17.186}, "sites": [["Ca", "6c", 0, 0, 0.283], ["Ni", "18h", 0.156, 0.844, 0.1116], ["Ge", "3a", 0, 0, 0], ["C", "3b", 0, 0, 0.5]], "relaxed_in": "r²SCAN", "starting_structure": "a guess, made by putting other elements into another crystal's structure, and relaxing or resizing it with learned potentials"}, "values": {"plasma_frequency_eV": 2.66, "rms_fermi_velocity_1e5_m_per_s": 3.11, "resistivity_times_mean_free_path_1e-16_ohm_m2": 23.3, "lowest_plasma_frequency_eV": 2.57, "highest_plasma_frequency_eV": 2.82, "resistivity_times_mean_free_path_along_best_axis_1e-16_ohm_m2": 20.7, "resistivity_times_mean_free_path_along_worst_axis_1e-16_ohm_m2": 24.8}, "ground_state": {"method": "r²SCAN", "program": "dft", "energy_above_hull_meV_per_atom": 0, "magnetic_order": "none"}, "notes_on_the_results": {"notes": ["The plasma frequency is 2.57 eV in the ab plane and 2.82 along c, with a root mean square of 2.66. On their own k-mesh, these sums have 0.39 states per eV and atom at the Fermi level.", "The resistivity times λ is 24.8 × 10⁻¹⁶ Ω m² in the ab plane and 20.7 along c, with a harmonic mean of 23.3."]}, "run_times": {"this_property": ["r²SCAN single point with band energies (10 atoms, 432 k-points, bands at 72 k-points): 22 s on 4 vCPUs (AMD EPYC).", "r²SCAN single point with band energies, 6 runs (10 atoms, 432 k-points): from 11 s (bands at 165 k-points) to 27 s (bands at 1,169 k-points) on 16 vCPUs (AMD EPYC), summing to 1.7 min.", "BoltzTraP2, band interpolation and Boltzmann transport, 4 runs (10 atoms, 7 bands): from 3 s (72 irreducible k-points) to 9 s (1,169 irreducible k-points) on 4 vCPUs (Intel Xeon), summing to 19 s.", "Together these used 30 vCPU-minutes."]}}